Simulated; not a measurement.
{"formula": "Cs3Pt2O4", "space_group": "Cmcm", "property": "band gap", "method": {"name": "HSE06, without phonons or spin–orbit coupling", "program": "dft", "known_error": "We have no test on such magnets, and in our tests on 44 magnetic insulators of 3d metals HSE06 missed the measured gap by 0.7 eV on average."}, "notes": ["Whether the gap is direct is judged in the zone of the magnetic cell, which is twice as large as the crystal's primitive cell and folds its bands.", "HSE06 with spin–orbit coupling isn't set up here for magnets.", "Spin–orbit coupling, which is left out, may change this gap.", "The remaining notes are on the crystal's structure and ground state.", "The ground state's band edges weren't searched for again with spin–orbit coupling, so its gap with that may be too wide. The ground state's two gaps alone don't show whether spin–orbit coupling has inverted the bands.", "r²SCAN can choose the wrong magnetic order, or give one to a crystal that really has none."], "caution": "Some of these results are doubtful; see the notes after them.", "values": {"band_gap_eV": 1.11, "gap_type": "direct", "least_direct_gap_eV": 1.11, "band_gap_with_spin_orbit_eV": null, "sizes_of_the_largest_moments_within_atomic_spheres_μB": {"Pt": 0.3, "O": 0.1}}, "structure": {"cell": {"a": 6.433, "b": 10.45, "c": 11.791}, "sites": [["Cs", "4c", 0, 0.2838, 0.25], ["Cs", "8f", 0, 0.3492, 0.5765], ["Pt", "4a", 0, 0, 0], ["Pt", "4c", 0, 0.9313, 0.25], ["O", "16h", 0.1958, 0.0718, 0.616]], "relaxed_in": "r²SCAN", "starting_structure": "a guess, made by putting other elements into another crystal's structure, and relaxing or resizing it with learned potentials"}, "ground_state": {"method": "r²SCAN", "program": "dft", "energy_above_hull_meV_per_atom": 0, "band_gap_eV": 0.29, "band_gap_with_spin_orbit_eV": 0.19, "magnetic_order": "antiferromagnetic"}, "notes_on_the_results": {"notes": ["HSE06 can hold up moments and open a false gap in a compound of a 4d or 5d metal that is really a metal, as many ruthenates and molybdates are."]}, "run_times": {"this_property": ["HSE06 single point with band energies, 2 runs (36 atoms, 12 k-points, spin-polarised): 87 s (bands at 8 k-points) and 2.4 min (bands at 5 k-points) on 32 vCPUs (Intel Xeon)."]}}